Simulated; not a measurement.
{"formula": "Ba7In(BO3)6", "space_group": "R-3", "property": "a calculation that gave no result", "of": {"calculation": "the phonons' Boltzmann equation", "settings": {"functional": "r2SCAN", "temperature": 300, "grain": 100}}, "method": {"name": "the phonons' Boltzmann equation, for the crystal as relaxed in r²SCAN", "program": "dft"}, "notes": ["The remaining notes are on the crystal's structure and ground state.", "Without a U, r²SCAN can turn an insulating oxide or halide with moments into a metal.", "r²SCAN can give a metal moments that are too large, or that the real one lacks, and can choose the wrong order."], "caution": "The crystal's structure or ground state is in some doubt; see the notes after the results.", "structure": {"cell": {"a": 13.118, "c": 9.694}, "sites": [["Ba", "3a", 0, 0, 0], ["Ba", "18f", 0.0413, 0.4678, 0.3038], ["In", "3b", 0, 0, 0.5], ["B", "18f", 0.0576, 0.1954, 0.2505], ["O", "18f", 0.0034, 0.2531, 0.1973], ["O", "18f", 0.0387, 0.1593, 0.3881], ["O", "18f", 0.043, 0.867, 0.1714]], "relaxed_in": "r²SCAN", "starting_structure": "a guess, made by putting other elements into another crystal's structure, and relaxing or resizing it with learned potentials"}, "ground_state": {"method": "r²SCAN", "program": "dft", "energy_above_hull_meV_per_atom": 9, "magnetic_order": "ferromagnetic", "kind_of_order_is_decided_in_this_method": false}, "notes_on_the_results": {"notes": ["The conductivity isn't settled, since in 11 of the 24 pairs of displaced supercells the electrons settled with other magnetic moments than the crystal's at rest. The supercells have other k-points and another smearing than the ground state, which can change a metal's moments too.", "The remaining notes are on the crystal's structure and ground state.", "The magnetic order is undecided, since a rougher run with opposed spins, which are slight within the atomic spheres, ended near or below parallel spins and wasn't followed up.", "The ground state's Fermi level lies less than 0.1 eV below a gap of about 4.5 eV, with 1 hole between them for every 32 atoms. A functional without exact exchange, or a high symmetry, can spread out a carrier that the real crystal traps."]}, "run_times": {"this_calculation": ["Drawing of randomly displaced supercells: 3 s on 4 vCPUs (AMD EPYC).", "r²SCAN single point, 50 runs (spin-polarised): from 74 s (96 atoms, 12 k-points) to 4.9 min (96 atoms, 40 k-points) on 16 vCPUs (AMD EPYC), summing to 2.2 h.", "r²SCAN single point, 2 runs (160 atoms, 36 k-points, spin-polarised): 5.8 to 8.5 min each on 32 vCPUs (AMD EPYC).", "Together these used 43 vCPU-hours."]}}